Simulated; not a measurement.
{"reaction": "CuI + H → Cu + HI", "what": "Abstraction in the gas: H takes I from Cu.", "about": "One reaction of two uncharged molecules in the gas. The first is a precursor for atomic layer or chemical vapour deposition, a fragment of one or the product of its earlier exchanges, and the other a co-reactant, etchant, by-product or radical that it may meet. Such reactions run where doses overlap, and are only analogues of those on a surface. The reaction was listed by rule, so the same pair may react faster in another way, and its molecules may never have been made. Each is taken as a monomer, though some, such as BH3 and many of Al's, dimerise. Formulas show which atoms are joined, and no multiple bonds.", "method": {"program": "PySCF 2.15.1, in Gaussian basis sets with density fitting. Elements beyond Kr have scalar-relativistic core potentials, and lighter ones no relativity.", "search": "The learned potential OrbMol-v2 searched each molecule's shapes, conformers and spins. It sought the path from random guesses with the bonds half made, and by drawing the free molecules together, and followed each saddle down on both sides. Isomers of one complex are taken to interconvert freely.", "structures": "The lowest few forms of each molecule and the lowest path's saddles were relaxed in ωB97X-D3(BJ), in def2-TZVP with def2-SVP on C and H. So were that path's intermediates, and the reactants' complex and the deepest one where the potential binds them by over 34 kJ/mol, in one whole spin. That functional also gave the harmonic vibrations (by finite differences), the dipoles, the Mayer bond orders and the Hirshfeld charges, whose free atoms are spherical, spin-restricted Hartree–Fock ones.", "energies": "Single points on those structures in def2-TZVPD, with no counterpoise correction. ωB97M-V is the main method, and each molecule has the spin that is lowest in it. Open shells are unrestricted, and so is a singlet saddle, pair's complex or molecule with a partly filled d shell, where ωB97X-D3(BJ) finds that lower. Those states were tested for stability only in that functional, from which the others start. The d⁰ molecules of Cr, Ru and Os were tested too, unless a doubt says otherwise, but are taken as open shells only where all four functionals prefer that by 8 kJ/mol or more, since exact exchange favours it. Other singlet molecules are restricted and untested. r²SCAN has no exact exchange, and usually puts barriers too low. Spin–orbit coupling is left out, but for the levels of free O, OH and halogen atoms, which are from separate first-order PBE0 runs in our DFT code.", "CCSD(T)": "On restricted Hartree–Fock orbitals with a frozen core, in def2-TZVPP, plus MP2's change on going to def2-QZVPP. It isn't extrapolated to a complete basis. Transition metals' outer s and p shells, and the d shells of Ga to Br and In to I, are correlated in these valence bases with no counterpoise correction, which overbinds their saddles and complexes (by up to 26 kJ/mol, or 39%, in a few tests in MP2).", "thermal_terms": "Ideal gases at 1 bar, of rigid rotors with unscaled harmonic vibrations, each in one conformer. The entropy of modes under about 100 cm⁻¹ is damped by Grimme's formula. All the methods share these terms.", "rates": "Transition-state theory from the free reactants over each saddle, with Eckart's tunnelling. That is in series with their meeting, as hard spheres 5 Å across, and with the products' parting, by detailed balance with such a meeting (or for a single product, with its falling apart at kT/h). They're forward rates, in the limit of high pressure, with any complex in a steady state. An error of 10 kJ/mol changes one eightfold at 300 °C. The shared entropies' error can be tenfold too, and isn't in the spread."}, "known_errors": ["Against measurements on small molecules, ωB97M-V missed three of our five marks. Its reaction enthalpies are off by 7 kJ/mol on average (8%) in 27 cases with no transition metal, which passed, and by 20 (24%) in 14 with one, which missed. Its 16 rates of abstraction are off threefold on average, which passed. Its 12 other rates are off twentyfold, and their changes between like cases by 106%, which missed. The worst are its only two of transition metals: Ti(NMe2)4 with NH3 is ten million times too slow, for no known reason, and Fe(CO)4 with H2, which changes spin, 20,000 times too fast. Its 20 activation energies are off by 7 kJ/mol (42%), which missed. In that order CCSD(T), which lacks that Ti case, is off by 6%, 16%, elevenfold, eightfold and 21%. Four more cases have no calculated rate. Nearly all the rates are of silanes and germanes, and none is of Mo, W, Ru, Rh or Ir, nor of an exchange between centres, a silylation, an addition to an oxo or a transfer of O.", "In 47 random cases with a rate, most of them small, a separate search from other random starts gave one over ten times higher in 1 (2%), by 300,000 times, and over ten times lower in 2.", "DFT refines only the potential's lowest saddle for a stage, unless that fails. "], "molecules": {"CuI": {"spin": "singlet", "reacting_bonds": ["Cu–I 2.37 Å, order 1.04"], "charges_e": ["Cu +0.36"], "dipole_D": 5.15, "symmetry_number": 1}, "H": {"spin": "doublet", "dipole_D": 0.0, "symmetry_number": 1}, "Cu": {"spin": "doublet", "dipole_D": 0.0, "symmetry_number": 1}, "HI": {"spin": "singlet", "reacting_bonds": ["H–I 1.61 Å, order 0.99"], "dipole_D": 0.51, "symmetry_number": 1}}, "reaction_enthalpy_at_298_K_kJ_mol": {"ωB97M-V": -19.5, "PW6B95-D3(BJ)": -27.9, "PBE0-D3(BJ)": -24.4, "r²SCAN-D4": -20.9, "CCSD(T)": -20.4, "range": "8.4 kJ/mol, 37% of their mean size", "signs": "agree"}, "of_which_zero_point_kJ_mol": 12.7, "reaction_entropy_at_298_K_J_mol_K": 2.4, "ωB97M-V_reaction_free_energy_at_1_bar_kJ_mol": {"100 °C": -20.3, "200 °C": -20.3, "300 °C": -20.1, "400 °C": -19.9}, "paths": [{"whole_spin": "doublet", "tries": 192, "path": "The lowest found. A lower one may exist.", "stages": [{"saddle_between": "the reactants' complex and the products' complex, by descents in DFT", "imaginary_mode_cm-1": "52i", "enthalpy_over_the_free_reactants_at_298_K_kJ_mol": {"ωB97M-V": -38.6, "PW6B95-D3(BJ)": -54.8, "PBE0-D3(BJ)": -56.2, "r²SCAN-D4": -69.9, "CCSD(T)": -43.7, "range": "31.3 kJ/mol, 59% of their mean size", "signs": "agree"}, "of_which_zero_point_kJ_mol": 9.5, "entropy_at_298_K_J_mol_K": -91.4, "parting": ["Cu–I 3.24 Å, order 0.23"], "forming": ["H–I 1.70 Å, order 0.74"], "other_bonds_between_the_two": ["Cu–H 1.76 Å, order 0.27"], "charge_on_the_first_reactants_atoms_e": 0.02, "spin_on_them": 0.96, "structure_Å": "Cu 0.00 0.00 0.00; I -1.61 2.65 0.94; H -0.52 1.34 1.00"}], "lowest_complexes_found": [{"what": "the reactants' complex", "enthalpy_over_the_free_reactants_at_298_K_kJ_mol": {"ωB97M-V": -114.2, "PW6B95-D3(BJ)": -119.8, "PBE0-D3(BJ)": -121.5, "r²SCAN-D4": -161.7, "range": "47.5 kJ/mol, 37% of their mean size", "signs": "agree"}, "entropy_at_298_K_J_mol_K": -82.2, "parting": ["Cu–I 2.39 Å, order 1.08"], "forming": ["H–I 3.57 Å, order 0.07"], "other_bonds_between_the_two": ["Cu–H 1.50 Å, order 0.85"], "charge_on_the_first_reactants_atoms_e": 0.13, "spin_on_them": 0.76}]}], "rates": {"°C": [100, 200, 300, 400], "log10_rate_constant_cm3_per_molecule_and_s": {"ωB97M-V": [-8.7, -8.6, -8.6, -8.7], "PW6B95-D3(BJ)": [-8.7, -8.6, -8.6, -8.6], "PBE0-D3(BJ)": [-8.7, -8.6, -8.6, -8.6], "r²SCAN-D4": [-8.7, -8.6, -8.6, -8.6], "CCSD(T)": [-8.7, -8.6, -8.6, -8.6], "range": [0.0, 0.0, 0.0, 0.1]}, "ωB97M-V_log10_chance_per_collision": [0.0, 0.0, -0.1, -0.1], "ωB97M-V_limited_at_300_°C_by": "the reactants' meeting, so this is only a ceiling, and the need to line up can make the real rate far lower", "ωB97M-V_tunnelling_factor_at_the_highest_saddle": [1.0, 1.0, 1.0, 1.0]}, "doubts": ["Some of these results are doubtful; see the notes after them."], "notes_on_the_results": {"doubts": ["Its highest saddle lies below the free reactants in electronic energy, where transition-state theory overstates the rate. No barrier was sought on the way into the complex before it.", "At 100 °C and 1 bar a complex's free energy in ωB97M-V is 63 kJ/mol under both the free reactants' and the products'. So once collisions have cooled it the pair can be held there, and the products may come far more slowly than this rate, which counts only free reactants."]}, "run_times": ["search over shapes, conformers and spins, with the learned potential OrbMol-v2, 2 runs (2 atoms): 7 to 12 s each on 4 vCPUs (AMD EPYC, Intel Xeon).", "ωB97X-D3(BJ) relaxations and vibrations, and single points in four functionals, in PySCF, 2 runs (1 to 2 atoms): 8 to 67 s each on 16 vCPUs (AMD EPYC).", "ωB97X-D3(BJ) relaxations and vibrations, and single points in four functionals, in PySCF, 2 runs (1 to 2 atoms): 3 to 11 s each on 4 vCPUs (AMD EPYC).", "search for a reaction's path, with the learned potential OrbMol-v2, 2 runs (3 atoms): 62 to 80 s each on 16 vCPUs (AMD EPYC).", "ωB97X-D3(BJ) saddle search and vibrations, and single points in four functionals, in PySCF (3 atoms): 318 s on 4 vCPUs (AMD EPYC).", "ωB97X-D3(BJ) relaxation of a complex, its vibrations, and single points in four functionals, in PySCF (3 atoms): 84 s on 4 vCPUs (AMD EPYC).", "CCSD(T) in a triple-zeta basis, and MP2 in that and a quadruple-zeta one, in PySCF (3 atoms): 338 s on 8 vCPUs (Intel Xeon).", "CCSD(T) in a triple-zeta basis, and MP2 in that and a quadruple-zeta one, in PySCF, 4 runs (1 to 2 atoms): 2 to 81 s each on 4 vCPUs (AMD EPYC)."]}